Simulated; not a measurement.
{"formula": "RbLa2NbO6", "space_group": "C2/m", "property": "band gap", "method": {"name": "HSE06, without phonons or spin–orbit coupling, but for the values that name the coupling", "program": "dft"}, "notes": ["HSE06's band edges were sought on its k-mesh, at points where the ground state's bands lie at or near their edges, and where its own levels pointed to a narrower gap. So a place that symmetry doesn't fix is usually taken from those bands, and is only rough.", "Coordinates of k are in the reciprocal axes of the conventional cell."], "structure": {"cell": {"a": 12.926, "b": 5.825, "c": 8.966, "beta": 106.24}, "sites": [["Rb", "4i", 0.1182, 0, 0.4779], ["La", "4i", 0.1303, 0, 0.9306], ["La", "4i", 0.4125, 0, 0.7957], ["Nb", "4i", 0.3411, 0, 0.2928], ["O", "4g", 0, 0.2518, 0], ["O", "4i", 0.3303, 0, 0.4926], ["O", "8j", 0.0513, 0.2728, 0.7149], ["O", "8j", 0.2364, 0.2305, 0.1694]], "relaxed_in": "r²SCAN", "starting_structure": "a guess, made by putting other elements into another crystal's structure, and relaxing or resizing it with learned potentials"}, "values": {"band_gap_eV": 5.27, "gap_type": "indirect, but nearly direct", "valence_top_at": "zone-boundary point k = (0.5, 0.5, −0.5)", "conduction_bottom_at": "zone-boundary point k = (1, 0, −0.5)", "least_direct_gap_eV": 5.29, "least_direct_gap_at": "near k = (0.67, 0, 0.33)", "band_gap_with_spin_orbit_eV": 5.27}, "ground_state": {"method": "r²SCAN", "program": "dft", "energy_above_hull_meV_per_atom": 0, "band_gap_eV": 4.22, "magnetic_order": "none"}, "notes_on_the_results": {"notes": ["Spin–orbit coupling doesn't change the gap in r²SCAN on this structure, and so is taken not to change HSE06's."], "on_the_method": {"known_error": "In our tests on 35 oxides of early transition metals to which it gave over 4 eV, HSE06's gap was always wider than the measured one, mostly an edge of absorption, by 1.0 eV on average."}}, "run_times": {"this_property": ["HSE06 single point with band energies (20 atoms, 30 k-points, bands at 7 k-points): 24 s on 16 vCPUs (AMD EPYC).", "r²SCAN+SOC single point with band energies (20 atoms, 30 k-points, with a search for the band edges over many further k-points): 25 s on 16 vCPUs (AMD EPYC).", "Together these used 13 vCPU-minutes.", "Of these, the runs added for a study of the band edges with spin–orbit coupling (methods run: r²SCAN+SOC) used 6.7 vCPU-minutes.", "A calculation may also rest on runs that weren't added for it."]}}